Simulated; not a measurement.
{"material": "F-43m AlAs(110) on P4₂/mnm GeO₂(110)", "family": "junctions of semiconductors and insulators", "design": {"substrate": "GeO2", "film": "AlAs", "fit": 1}, "method": "One abrupt interface between two stoichiometric slabs in vacuum, at 0 K, with the film strained to the substrate. Indices are on the axes of each space group's standard setting. Each crystal was relaxed beforehand in r²SCAN+rVV10 in VASP. The learned potential PET-MAD ranked its faces and endings, and with D3 chose the arrangement, and but for magnetic metals and some other magnets set the film's thinning and inner displacements and each slab's far face, which DFT holds as they are. r²SCAN+rVV10 in our DFT code (PAW, 480 eV, dipole correction) relaxed up to 6 Å on each side of the interface, and the same atoms of each slab alone, for up to three pairs of endings. The values are those of the pair with the highest work of separation less the cost of its two cuts, which is the potential's less what the bare slabs gain in DFT. Band edges are those of the unstrained bulk crystals in HSE06, plus any spin–orbit shift from r²SCAN in VASP, lined up by the atoms' potentials in each slab's middle, and followed to the interface along any field there.", "check_against_measurements": {"summary": "The valence offsets were compared with published measurements on 103 pairs, whatever face was measured, and the conduction offsets on 40, many of them derived from measured gaps. They were 0.91 and 0.93 eV off (root mean square). Half of the valence offsets were within 0.38 eV, but 19 missed by over 1 eV, and the worst by 3.9 eV. Sorted afterwards, those with a face that is said to be made neutral by a partly filled plane, or with a warning of a field, did no better than predicting no change, and those with a gap of over 6 eV were about 1.2 eV off. The work and the dipole are unchecked. About a fifth of the library was added after this comparison: most of its magnets, ordered alloys and semimetals, every crystal of over 24 atoms, and those with Pr, Nd or a noble gas.", "properties": {"valence offset": {"bar": "missed, with a mean error in a change of 0.92 eV, against a bar of 0.35 and 1.76 for predicting no change", "least_change_taken_as_resolved": "0.95 eV"}, "conduction offset": {"bar": "missed, with a mean error in a change of 0.70 eV, against a bar of 0.35 and 1.42 for predicting no change", "least_change_taken_as_resolved": "0.95 eV"}}}, "known_limit": "Our DFT code often warns that a k-mesh, which is shifted off Γ, lacks the crystal's symmetry. For 107 bulk crystals with that warning, the HSE06 gaps were within 0.1 eV of VASP's. Its effect on the slabs is untested.", "warnings": ["Nothing tests how far the two crystals would react in time, or whether this interface could be grown. Other faces, endings or oxygen contents can give very different values."], "caution": "Some of these results are doubtful; see the notes after them.", "substrate": {"formula": "GeO2", "space_group": "P4_2/mnm", "lattice_lengths_A": [4.4, 4.4, 2.875], "face": "(110)", "cells_in_the_ending": 1, "outer_planes_before_relaxing": "O, Ge₂O₂ at 1.2 Å, O at 2.4 Å", "on_the_relaxed_bare_face": "each element's outermost atom lies at a depth of 0.0 Å for O and 1.1 Å for Ge", "hse06_gap_eV": 3.75, "r2scan_rvv10_gap_without_spin_orbit_coupling_eV": 2.51, "spin_orbit_coupling_included": true, "bare_ionisation_energy_eV": 9.38, "bare_electron_affinity_eV": 5.63}, "film": {"formula": "AlAs", "space_group": "F-43m", "lattice_lengths_A": [5.667, 5.667, 5.667], "face": "(110)", "cells_in_the_ending": 1, "outer_planes_before_relaxing": "AlAs, AlAs at 2.0 Å", "on_the_relaxed_bare_face": "each element's outermost atom lies at a depth of 0.0 Å for As and 0.7 Å for Al", "note": "The lattice lengths are the unstrained crystal's, and the bare levels the strained film's.", "hse06_gap_eV": 1.98, "r2scan_rvv10_gap_without_spin_orbit_coupling_eV": 1.76, "spin_orbit_coupling_included": true, "bare_ionisation_energy_eV": 5.85, "bare_electron_affinity_eV": 3.87}, "fit": "3 cells of AlAs(110) on 4 of GeO₂(110), with [001] along [001], in 71.6 Å² and 198 atoms; the film is strained by +3.5% and +1.5% in the plane and −1.1% along its normal", "values": {"valence_offset_eV": 1.98, "conduction_offset_eV": 0.21, "work_of_separation_J_per_m2": 0.85, "shortest_distance_across_A": 1.82, "interface_dipole_eV": -1.55, "alignment": "staggered (type II), with the lower conduction edge in GeO₂ and the higher valence edge in AlAs"}, "standard_errors": {}, "definitions": {"valence_offset_eV": "The film's valence edge less the substrate's.", "conduction_offset_eV": "The film's conduction edge less the substrate's.", "work_of_separation_J_per_m2": "The energy to part the interface into two relaxed slabs, with the film still strained.", "shortest_distance_across_A": "The shortest distance between an atom of the substrate and one of the film.", "interface_dipole_eV": "How far joining raises the film's levels against the substrate's, from where a common vacuum level puts them."}, "search": ["the learned potential PET-MAD, with D3's dispersion, relaxed 32 placings, and has a work of separation of 0.90 J/m² for this one", "GeO₂ ends, before relaxing and in one cell of its face, in O, Ge₂O₂ at 1.2 Å, O at 2.4 Å", "AlAs ends, before relaxing and in one cell of its face, in AlAs, AlAs at 2.0 Å"], "other_endings": [], "bonding": "shortest distance across 1.82 Å (Al–O, the film's atom first); contacts within 1.17 times their covalent radii and 0.7 Å of both atoms' shortest: Al–O 2.8 per nm² at 1.82 Å, Al–Ge 1.4 per nm² at 2.52 Å, As–Ge 1.4 per nm² at 2.62 Å", "structure": {"cell_A": [[5.751, 0.0, 0.0], [0.0, 12.444, 0.0], [0.0, 0.0, 50.4]], "symbols": "O Ge Ge O O O O Ge Ge O O O O Ge Ge O O O O Ge Ge O O O O Ge Ge O O O O Ge Ge O O O O Ge Ge O O O O Ge Ge O O O O Ge Ge O O O O Ge Ge O O O O Ge Ge O O O O Ge Ge O O O O Ge Ge O O O O Ge Ge O O O O Ge Ge O O O O Ge Ge O O O O Ge Ge O O O O Ge Ge O O O O Ge Ge O O O O Ge Ge O O O O Ge Ge O O O O Ge Ge O O O O Ge Ge O O O O Ge Ge O O O Al As Al As Al As Al As Al As Al As Al As Al As Al As Al As Al As Al As Al As Al As Al As Al As Al As Al As Al As Al As Al As Al As Al As Al As Al As Al As Al As", "substrate_atoms": 144, "positions_from_the_learned_potential_A": [[5.75, 0.0, 7.42], [5.75, 3.11, 8.81], [1.44, 12.44, 8.5], [1.44, 1.96, 8.52], [1.44, 4.26, 8.51], [0.0, 12.44, 9.86], [5.75, 3.11, 10.6], [5.75, 12.44, 11.73], [1.44, 3.11, 11.84], [1.44, 5.0, 11.79], [1.44, 1.22, 11.79], [0.0, 3.11, 13.0], [0.0, 0.0, 13.69], [0.0, 3.11, 14.9], [1.44, 0.0, 14.9], [1.44, 1.9, 14.9], [1.44, 4.32, 14.9], [0.0, 0.0, 16.11], [0.0, 3.11, 16.8], [0.0, 0.0, 18.01], [1.44, 3.11, 18.01], [1.44, 5.01, 18.01], [1.44, 1.21, 18.01], [0.0, 3.11, 19.22], [0.0, 0.0, 19.91], [0.0, 3.12, 21.1], [1.46, 0.0, 21.09], [1.44, 1.89, 21.16], [1.45, 4.3, 21.14], [0.03, 12.44, 22.28], [0.03, 3.15, 23.1], [0.03, 0.0, 24.03], [1.42, 3.13, 24.34], [1.47, 5.03, 24.48], [1.41, 1.2, 24.42], [5.68, 3.03, 25.57], [5.75, 6.22, 7.42], [5.75, 9.33, 8.81], [1.44, 6.22, 8.5], [1.44, 8.18, 8.52], [1.44, 10.48, 8.51], [0.0, 6.22, 9.86], [5.75, 9.33, 10.6], [5.75, 6.22, 11.73], [1.44, 9.33, 11.84], [1.44, 11.22, 11.79], [1.44, 7.44, 11.79], [0.0, 9.33, 13.0], [0.0, 6.22, 13.69], [0.0, 9.33, 14.9], [1.44, 6.22, 14.9], [1.44, 8.12, 14.9], [1.44, 10.54, 14.9], [0.0, 6.22, 16.11], [0.0, 9.33, 16.8], [0.0, 6.22, 18.01], [1.44, 9.33, 18.01], [1.44, 11.23, 18.01], [1.44, 7.43, 18.01], [0.0, 9.33, 19.22], [0.0, 6.22, 19.91], [0.0, 9.32, 21.1], [1.39, 6.22, 21.11], [1.45, 8.14, 21.14], [1.44, 10.55, 21.15], [0.01, 6.22, 22.32], [0.03, 9.3, 23.09], [5.73, 6.23, 24.89], [1.42, 9.32, 24.34], [1.42, 11.25, 24.43], [1.47, 7.42, 24.47], [5.68, 9.42, 25.57], [2.87, 0.0, 7.42], [2.87, 3.11, 8.81], [4.31, 12.44, 8.5], [4.31, 1.96, 8.52], [4.31, 4.26, 8.51], [2.88, 12.44, 9.86], [2.87, 3.11, 10.6], [2.87, 12.44, 11.73], [4.31, 3.11, 11.84], [4.31, 5.0, 11.79], [4.31, 1.22, 11.79], [2.88, 3.11, 13.0], [2.88, 0.0, 13.69], [2.88, 3.11, 14.9], [4.31, 0.0, 14.9], [4.31, 1.9, 14.9], [4.31, 4.32, 14.9], [2.88, 0.0, 16.11], [2.88, 3.11, 16.8], [2.88, 0.0, 18.01], [4.31, 3.11, 18.01], [4.31, 5.01, 18.01], [4.31, 1.21, 18.01], [2.88, 3.11, 19.22], [2.88, 0.0, 19.91], [2.87, 3.11, 21.09], [4.29, 0.0, 21.1], [4.32, 1.9, 21.18], [4.3, 4.3, 21.17], [2.86, 0.0, 22.39], [2.84, 3.1, 23.1], [2.92, 0.0, 24.39], [4.31, 3.16, 24.21], [4.24, 5.03, 24.32], [4.39, 1.22, 24.23], [2.92, 3.12, 25.57], [2.87, 6.22, 7.42], [2.87, 9.33, 8.81], [4.31, 6.22, 8.5], [4.31, 8.18, 8.52], [4.31, 10.48, 8.51], [2.88, 6.22, 9.86], [2.87, 9.33, 10.6], [2.87, 6.22, 11.73], [4.31, 9.33, 11.84], [4.31, 11.22, 11.79], [4.31, 7.44, 11.79], [2.88, 9.33, 13.0], [2.88, 6.22, 13.69], [2.88, 9.33, 14.9], [4.31, 6.22, 14.9], [4.31, 8.12, 14.9], [4.31, 10.54, 14.9], [2.88, 6.22, 16.11], [2.88, 9.33, 16.8], [2.88, 6.22, 18.01], [4.31, 9.33, 18.01], [4.31, 11.23, 18.01], [4.31, 7.43, 18.01], [2.88, 9.33, 19.22], [2.88, 6.22, 19.91], [2.87, 9.34, 21.09], [4.36, 6.22, 21.12], [4.3, 8.15, 21.17], [4.32, 10.55, 21.18], [2.85, 6.22, 22.29], [2.84, 9.35, 23.1], [2.85, 6.22, 24.04], [4.31, 9.29, 24.21], [4.39, 11.23, 24.24], [4.24, 7.42, 24.31], [2.92, 9.33, 25.56], [4.47, 6.22, 42.33], [3.34, 8.29, 42.98], [2.03, 8.29, 40.9], [0.63, 6.22, 40.82], [4.89, 6.22, 38.83], [3.47, 8.3, 38.86], [2.02, 8.29, 36.86], [0.62, 6.22, 36.86], [4.9, 6.22, 34.88], [3.49, 8.29, 34.88], [2.02, 8.29, 32.9], [0.62, 6.22, 32.9], [4.85, 6.22, 30.99], [3.5, 8.31, 30.9], [1.85, 8.33, 29.07], [0.55, 6.22, 29.02], [4.75, 6.23, 27.15], [3.45, 8.4, 27.28], [4.47, 10.37, 42.33], [3.34, 12.44, 42.98], [2.03, 12.44, 40.9], [0.63, 10.37, 40.82], [4.89, 10.37, 38.83], [3.47, 0.0, 38.86], [2.02, 12.44, 36.86], [0.62, 10.37, 36.86], [4.9, 10.37, 34.88], [3.49, 12.44, 34.88], [2.02, 12.44, 32.9], [0.62, 10.37, 32.9], [4.9, 10.41, 30.93], [3.5, 0.0, 30.93], [2.18, 0.0, 28.87], [0.67, 10.46, 28.98], [5.0, 10.28, 27.05], [3.66, 0.01, 26.89], [4.47, 2.07, 42.33], [3.34, 4.14, 42.98], [2.03, 4.14, 40.9], [0.63, 2.07, 40.82], [4.89, 2.07, 38.83], [3.47, 4.15, 38.86], [2.02, 4.15, 36.86], [0.62, 2.07, 36.86], [4.9, 2.07, 34.88], [3.49, 4.15, 34.88], [2.02, 4.15, 32.9], [0.62, 2.07, 32.9], [4.9, 2.04, 30.94], [3.5, 4.14, 30.9], [1.85, 4.11, 29.08], [0.67, 1.99, 28.98], [4.99, 2.17, 27.05], [3.45, 4.06, 27.28]], "relaxed_positions_A": [[5.75, 0.0, 7.42], [5.75, 3.11, 8.81], [1.44, 12.44, 8.5], [1.44, 1.96, 8.52], [1.44, 4.26, 8.51], [0.0, 12.44, 9.86], [5.75, 3.11, 10.6], [5.75, 12.44, 11.73], [1.44, 3.11, 11.84], [1.44, 5.0, 11.79], [1.44, 1.22, 11.79], [0.0, 3.11, 13.0], [0.0, 0.0, 13.69], [0.0, 3.11, 14.9], [1.44, 0.0, 14.9], [1.44, 1.9, 14.9], [1.44, 4.32, 14.9], [0.0, 0.0, 16.11], [0.0, 3.11, 16.8], [0.0, 0.0, 18.01], [1.44, 3.11, 18.01], [1.44, 5.01, 18.01], [1.44, 1.21, 18.01], [0.0, 3.11, 19.22], [0.0, 0.0, 19.91], [0.0, 3.12, 21.14], [1.46, -0.0, 21.09], [1.43, 1.89, 21.13], [1.43, 4.31, 21.11], [0.03, 12.44, 22.26], [0.02, 3.16, 23.1], [0.02, -0.0, 24.01], [1.44, 3.1, 24.36], [1.47, 5.02, 24.48], [1.4, 1.17, 24.38], [5.68, 3.02, 25.57], [5.75, 6.22, 7.42], [5.75, 9.33, 8.81], [1.44, 6.22, 8.5], [1.44, 8.18, 8.52], [1.44, 10.48, 8.51], [0.0, 6.22, 9.86], [5.75, 9.33, 10.6], [5.75, 6.22, 11.73], [1.44, 9.33, 11.84], [1.44, 11.22, 11.79], [1.44, 7.44, 11.79], [0.0, 9.33, 13.0], [0.0, 6.22, 13.69], [0.0, 9.33, 14.9], [1.44, 6.22, 14.9], [1.44, 8.12, 14.9], [1.44, 10.54, 14.9], [0.0, 6.22, 16.11], [0.0, 9.33, 16.8], [0.0, 6.22, 18.01], [1.44, 9.33, 18.01], [1.44, 11.23, 18.01], [1.44, 7.43, 18.01], [0.0, 9.33, 19.22], [0.0, 6.22, 19.91], [0.01, 9.32, 21.14], [1.39, 6.22, 21.13], [1.44, 8.14, 21.11], [1.43, 10.55, 21.13], [0.0, 6.22, 22.32], [0.02, 9.29, 23.1], [5.75, 6.22, 24.92], [1.44, 9.34, 24.36], [1.4, 11.27, 24.38], [1.47, 7.42, 24.48], [5.68, 9.43, 25.57], [2.87, 0.0, 7.42], [2.87, 3.11, 8.81], [4.31, 12.44, 8.5], [4.31, 1.96, 8.52], [4.31, 4.26, 8.51], [2.88, 12.44, 9.86], [2.87, 3.11, 10.6], [2.87, 12.44, 11.73], [4.31, 3.11, 11.84], [4.31, 5.0, 11.79], [4.31, 1.22, 11.79], [2.88, 3.11, 13.0], [2.88, 0.0, 13.69], [2.88, 3.11, 14.9], [4.31, 0.0, 14.9], [4.31, 1.9, 14.9], [4.31, 4.32, 14.9], [2.88, 0.0, 16.11], [2.88, 3.11, 16.8], [2.88, 0.0, 18.01], [4.31, 3.11, 18.01], [4.31, 5.01, 18.01], [4.31, 1.21, 18.01], [2.88, 3.11, 19.22], [2.88, 0.0, 19.91], [2.87, 3.11, 21.13], [4.29, -0.0, 21.11], [4.32, 1.9, 21.16], [4.31, 4.3, 21.14], [2.86, -0.0, 22.37], [2.84, 3.14, 23.03], [2.91, -0.0, 24.42], [4.27, 3.15, 24.23], [4.26, 5.04, 24.37], [4.38, 1.2, 24.21], [2.9, 2.98, 25.46], [2.87, 6.22, 7.42], [2.87, 9.33, 8.81], [4.31, 6.22, 8.5], [4.31, 8.18, 8.52], [4.31, 10.48, 8.51], [2.88, 6.22, 9.86], [2.87, 9.33, 10.6], [2.87, 6.22, 11.73], [4.31, 9.33, 11.84], [4.31, 11.22, 11.79], [4.31, 7.44, 11.79], [2.88, 9.33, 13.0], [2.88, 6.22, 13.69], [2.88, 9.33, 14.9], [4.31, 6.22, 14.9], [4.31, 8.12, 14.9], [4.31, 10.54, 14.9], [2.88, 6.22, 16.11], [2.88, 9.33, 16.8], [2.88, 6.22, 18.01], [4.31, 9.33, 18.01], [4.31, 11.23, 18.01], [4.31, 7.43, 18.01], [2.88, 9.33, 19.22], [2.88, 6.22, 19.91], [2.87, 9.34, 21.13], [4.35, 6.22, 21.14], [4.31, 8.14, 21.14], [4.32, 10.55, 21.16], [2.86, 6.22, 22.31], [2.84, 9.31, 23.03], [2.86, 6.22, 24.08], [4.28, 9.3, 24.23], [4.38, 11.24, 24.21], [4.26, 7.41, 24.37], [2.9, 9.47, 25.46], [4.57, 6.22, 42.5], [3.44, 8.29, 43.15], [2.12, 8.29, 41.07], [0.72, 6.22, 40.99], [4.98, 6.23, 39.0], [3.56, 8.3, 39.03], [2.11, 8.3, 37.03], [0.71, 6.22, 37.03], [4.99, 6.22, 35.05], [3.59, 8.3, 35.05], [2.11, 8.3, 33.07], [0.71, 6.22, 33.07], [4.94, 6.22, 31.13], [3.63, 8.34, 31.14], [2.02, 8.32, 29.27], [0.74, 6.22, 29.25], [5.0, 6.22, 27.33], [3.64, 8.21, 27.56], [4.57, 10.37, 42.5], [3.44, 12.44, 43.15], [2.12, 12.44, 41.07], [0.72, 10.37, 40.99], [4.98, 10.37, 39.0], [3.56, 0.0, 39.03], [2.11, 12.45, 37.03], [0.71, 10.37, 37.03], [4.99, 10.37, 35.05], [3.59, 12.45, 35.05], [2.11, 12.45, 33.07], [0.71, 10.37, 33.07], [5.02, 10.42, 31.04], [3.57, 0.0, 31.04], [2.22, 0.0, 28.95], [0.74, 10.42, 29.02], [4.98, 10.18, 27.07], [3.71, 0.0, 26.91], [4.57, 2.08, 42.5], [3.44, 4.15, 43.15], [2.12, 4.15, 41.07], [0.72, 2.07, 40.99], [4.98, 2.08, 39.0], [3.56, 4.15, 39.03], [2.11, 4.15, 37.03], [0.71, 2.08, 37.03], [4.99, 2.08, 35.05], [3.59, 4.15, 35.05], [2.11, 4.15, 33.07], [0.71, 2.08, 33.07], [5.02, 2.03, 31.04], [3.62, 4.11, 31.14], [2.02, 4.13, 29.27], [0.74, 2.03, 29.03], [4.97, 2.27, 27.07], [3.64, 4.24, 27.56]], "largest_force_eV_per_A": 0.174}, "notes_on_the_results": {"warnings": ["The joined cell has next to no gap in r²SCAN, so the offsets depend on how the states there are filled."]}, "run_times": ["structure search with the learned potential PET-MAD and D3 (198 atoms): 735 s on 16 vCPUs (AMD EPYC).", "r²SCAN+rVV10 potentials and edges of a bulk crystal in our DFT code, 2 runs (2 to 6 atoms): 4 s each on 16 vCPUs (AMD EPYC).", "HSE06 band edges of a bulk crystal in our DFT code, 2 runs (2 to 6 atoms): 5 to 6 s each on 16 vCPUs (AMD EPYC).", "r²SCAN+rVV10 relaxation of a slab in our DFT code, 3 runs (54 to 198 atoms): 38 to 1,656 s each on 16 vCPUs (AMD EPYC).", "r²SCAN+rVV10 single point of a slab in our DFT code, 3 runs (54 to 198 atoms): 20 to 304 s each on 16 vCPUs (AMD EPYC)."]}